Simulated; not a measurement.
{"title": "H dissolved in NbB₂, between its sites and at its vacancies", "series": ["H in conducting borides, oxides and phosphides, at vacancies", "H in conducting borides, oxides and phosphides, between the sites", "Light impurities in NbB₂, at B vacancies", "Light impurities in NbB₂, at Nb vacancies", "Light impurities in NbB₂, between the sites"], "method": "Plane-wave PAW DFT in VASP 6.6.1, in a neutral periodic cell of the ideal crystal, of fixed size, with no spin–orbit coupling. The supercells have no spin, though PBEsol tested the guest's main structures for a moment. The learned potentials PET-OMat-S 1.0 and PET-MAD-S 1.6 proposed structures and shaped the optimiser's steps, and give none of the values. r²SCAN relaxed them with quicker settings: a coarse 2×2×2 k-mesh, a smearing of 0.2 eV, a cutoff of 400 eV, and softer PAW datasets, some with fewer semicore shells. Those also gave the guest's force constants, by central differences with the host held still. Its final energies are single points at 500 eV, with the recommended or harder datasets, on a 5×5×5 mesh in the coarse mesh's density (Harris's energy), extrapolated from a smearing of 0.1 eV to none. For those each structure was given any symmetry that it had within 0.1 Å, and stretched to those datasets' lattice, which was relaxed at 800 eV. r²SCAN+rVV10, PBEsol and RPBE gave single points at those structures on the coarse mesh, stretched to each one's own lattice (for r²SCAN+rVV10 only to first order, by the pressure), and take r²SCAN's correction for the mesh and its force constants. Each relaxed its own gases and elements.", "search": "Each potential relaxed the guest from starts all over the crystal and within 2.8 Å of each vacancy, and shook the lowest forms. Forms with a neighbour of another element in the vacancy, and the guest at that neighbour's site, were also sought. r²SCAN screened the unlike low ones by single points, and relaxed the likeliest. A lower form can be missed, and the guest meets no other defect or guest. Twenty random cases were searched again, harder and from another seed but with the same potentials. They gave no lower interstitial, and one trap that was 0.04 eV lower. ", "definitions": "A solution energy is that of putting one guest atom in the crystal, in the lowest form found, and is positive where that costs energy. It's static unless it has the zero-point energies, of the guest and the gas alone. At a vacancy the guest may take the empty site or lie beside it, and the removed atom joins its own pure element (α-rhombohedral B; body-centred cubic Nb), so those energies are lower in a crystal that is poor in that element, and the sites are not for one equilibrium. A binding energy is that gained when an interstitial guest meets a vacancy that is already there. A solubility is the guests per host atom in equilibrium with 1 bar of each named gas, for an ideal gas and guests that don't meet. Above about −2 it only says how far the guest's activity must fall for the solution to be dilute, and any compound that the guest forms with the host would cap it. Values at a temperature count the guest's own harmonic vibrations and its equivalent places, but not the host's vibrations, expansion, melting or changes of phase, which can be worth a decade or two. A relaxation volume is the defect's swelling of the crystal at a fixed shape: the rise in the cell's pressure times its volume, over the bulk modulus for an even scaling of the perfect crystal. A free crystal's can differ much where the crystal is anisotropic or its atoms shift under pressure, and a small one even in sign. The strain energy is roughly what the even swelling would release, and hasn't been taken off.", "known_errors": "We found no sound measurement for this sort of guest and host, so these values are unchecked. In tests, a still finer mesh moved solution and binding energies by up to 0.07 eV (6%) in eight cases, harder datasets at 600 eV by up to 0.04 eV (1%) in six, and a self-consistent density moved five solution energies by up to 0.03 eV (1%). Seventeen metals' vacancies were within 3% of a second program's. The fine mesh's own correction can be 0.6 eV (20 to 60%), so the other methods, which borrow it, aren't wholly independent. The cell's size wasn't tested. Relaxation volumes come from the coarse mesh, and were up to 12% off for five interstitials, and probably about 20% for copper's vacancy, though one doubtful test gave 50%.", "doubts": ["Some of these results are doubtful; see the notes after them."], "host": {"name": "NbB₂", "structure": "AlB₂ type", "space_group": "P6/mmm (191)", "r²SCAN lattice constants, Å": [3.101, 3.101, 3.322], "r²SCAN bulk modulus, under a uniform stretch with no relaxation, GPa": 297, "supercell": "192 sites, about 12 Å or more from their images", "formation energy, eV per atom": {"r²SCAN": -0.76, "r²SCAN+rVV10": -0.77, "PBEsol": -0.79, "RPBE": -0.72}, "r²SCAN mean Bader charges, e": {"Nb": 1.39, "B": -0.7}}, "forms": {"as an interstitial": {"solution energy, eV": {"from H₂ gas": {"static": {"r²SCAN": 2.37, "r²SCAN+rVV10": 2.33, "PBEsol": 2.1, "RPBE": 2.39}, "with zero-point energies": {"r²SCAN": 2.46, "r²SCAN+rVV10": 2.43, "PBEsol": 2.2, "RPBE": 2.49}}}, "agreement": "r²SCAN, r²SCAN+rVV10, PBEsol and RPBE put the static solution energy from H₂ gas from 2.10 to 2.39 eV, a spread of 12% of r²SCAN's value.", "log₁₀ of the solubility in this form": {"under H₂": {"100 °C": {"r²SCAN": -35.9, "r²SCAN+rVV10": -35.4, "PBEsol": -32.4, "RPBE": -36.3}, "400 °C": {"r²SCAN": -21.5, "r²SCAN+rVV10": -21.2, "PBEsol": -19.5, "RPBE": -21.7}, "800 °C": {"r²SCAN": -14.8, "r²SCAN+rVV10": -14.6, "PBEsol": -13.6, "RPBE": -14.9}}}, "r²SCAN's lowest form": {"form": "The guest lies 1.36 Å from the nearest site, which is one of B.", "guest's nearest atoms' distances, Å": {"B": [1.42]}, "guest's Bader charge, e": -0.49, "guest's Bader volume, Å³": 3.0, "quanta of the guest's vibrations, meV": [120, 171, 171], "relaxation volume, Å³": 2.7, "strain energy of the fixed cell, eV": 0.0, "atoms around the guest (x y z from it, Å)": "B 0.00 0.00 1.42; Nb -1.60 -0.92 -0.32; Nb 0.00 1.84 -0.32; Nb 1.60 -0.92 -0.32; B 0.00 0.00 -2.05; B 1.58 0.91 1.39; B 0.00 -1.82 1.39; B -1.58 0.91 1.39; B 1.56 0.90 -1.99; B 0.00 -1.80 -1.99; B -1.56 0.90 -1.99; B -1.56 -2.70 1.36; B -3.12 0.00 1.36; B 1.56 2.70 1.36; B 3.12 0.00 1.36; B 1.56 -2.70 1.36; B -1.56 2.70 1.36"}}, "at the B vacancy": {"lone vacancy's formation energy, eV": {"r²SCAN": 0.18, "r²SCAN+rVV10": 0.22, "PBEsol": 0.37, "RPBE": 0.21}, "solution energy, with the making of the vacancy, eV": {"from H₂ gas": {"static": {"r²SCAN": 0.99, "r²SCAN+rVV10": 1.0, "PBEsol": 0.94, "RPBE": 1.1}, "with zero-point energies": {"r²SCAN": 1.07, "r²SCAN+rVV10": 1.07, "PBEsol": 1.02, "RPBE": 1.18}}}, "binding energy, eV": {"static": {"r²SCAN": 1.55, "r²SCAN+rVV10": 1.55, "PBEsol": 1.53, "RPBE": 1.5}, "with zero-point energies": {"r²SCAN": 1.57, "r²SCAN+rVV10": 1.57, "PBEsol": 1.55, "RPBE": 1.52}}, "agreement": "r²SCAN, r²SCAN+rVV10, PBEsol and RPBE put the static binding energy from 1.50 to 1.55 eV, a spread of 3% of r²SCAN's value.", "log₁₀ of the vacancies per host atom that would trap half of the guests": {"100 °C": {"r²SCAN": -21.8, "r²SCAN+rVV10": -21.9, "PBEsol": -21.6, "RPBE": -21.2}, "400 °C": {"r²SCAN": -12.4, "r²SCAN+rVV10": -12.5, "PBEsol": -12.3, "RPBE": -12.1}, "800 °C": {"r²SCAN": -8.1, "r²SCAN+rVV10": -8.1, "PBEsol": -8.0, "RPBE": -7.9}}, "in r²SCAN": {"form": "The guest lies 0.77 Å from the nearest site, which is one of B. Site with no atom of its own within 0.7 Å: B (0.8 Å from the guest).", "guest's nearest atoms' distances, Å": {"B": [1.32]}, "guest's Bader charge, e": -0.53, "guest's Bader volume, Å³": 3.9, "quanta of the guest's vibrations, meV": [97, 139, 186], "relaxation volume, Å³": -0.6, "strain energy of the fixed cell, eV": 0.0, "atoms around the guest (x y z from it, Å)": "B -1.07 0.62 -0.47; Nb 0.55 1.49 1.20; Nb -1.01 -1.22 1.20; B 0.54 -2.15 -0.46; B 2.13 0.61 -0.46; B -1.02 2.39 -0.45; B -2.58 -0.31 -0.45; Nb 0.55 1.50 -2.12; Nb -1.02 -1.22 -2.12; Nb 2.09 -1.21 1.20; B 0.54 -0.31 2.86; B -1.02 0.59 2.87; Nb 2.09 -1.20 -2.09; B -1.01 -3.01 -0.45; B 2.10 2.38 -0.45; Nb -2.58 1.49 1.22; B -2.57 -2.11 -0.45; B 0.54 3.28 -0.45"}}, "at the Nb vacancy": {"lone vacancy's formation energy, eV": {"r²SCAN": 1.34, "r²SCAN+rVV10": 1.49, "PBEsol": 1.86, "RPBE": 1.35}, "solution energy, with the making of the vacancy, eV": {"from H₂ gas": {"static": {"r²SCAN": 2.62, "r²SCAN+rVV10": 2.73, "PBEsol": 2.85, "RPBE": 2.67}, "with zero-point energies": {"r²SCAN": 2.69, "r²SCAN+rVV10": 2.79, "PBEsol": 2.92, "RPBE": 2.74}}}, "binding energy, eV": {"static": {"r²SCAN": 1.08, "r²SCAN+rVV10": 1.09, "PBEsol": 1.11, "RPBE": 1.07}, "with zero-point energies": {"r²SCAN": 1.12, "r²SCAN+rVV10": 1.13, "PBEsol": 1.15, "RPBE": 1.1}}, "agreement": "r²SCAN, r²SCAN+rVV10, PBEsol and RPBE put the static binding energy from 1.07 to 1.11 eV, a spread of 4% of r²SCAN's value.", "log₁₀ of the vacancies per host atom that would trap half of the guests": {"100 °C": {"r²SCAN": -16.0, "r²SCAN+rVV10": -16.2, "PBEsol": -16.5, "RPBE": -15.8}, "400 °C": {"r²SCAN": -9.4, "r²SCAN+rVV10": -9.4, "PBEsol": -9.6, "RPBE": -9.3}, "800 °C": {"r²SCAN": -6.3, "r²SCAN+rVV10": -6.4, "PBEsol": -6.5, "RPBE": -6.2}}, "in r²SCAN": {"form": "The guest lies 1.39 Å from the nearest site, which is one of B. Site with no atom of its own within 0.7 Å: Nb (1.5 Å from the guest).", "guest's nearest atoms' distances, Å": {"B": [1.34]}, "guest's Bader charge, e": -0.34, "guest's Bader volume, Å³": 4.0, "quanta of the guest's vibrations, meV": [96, 118, 182], "relaxation volume, Å³": -3.2, "strain energy of the fixed cell, eV": 0.01, "atoms around the guest (x y z from it, Å)": "B 0.27 -0.16 1.30; B 0.29 -0.17 -1.99; Nb 0.31 -1.97 -0.33; Nb 1.86 0.72 -0.33; B -1.28 -1.07 1.35; B 0.29 1.64 1.35; B 1.87 -1.08 1.35; B -1.25 -1.05 -1.96; B 0.29 1.61 -1.96; B 1.86 -1.07 -2.00; B -2.77 -0.17 1.30; B -1.24 2.49 1.30; Nb -1.25 0.72 3.01; B -2.77 -0.17 -1.95; B -1.24 2.48 -1.95; B -1.25 -2.87 1.34; B 1.86 2.52 1.34; Nb -2.79 -1.97 -0.33; Nb 0.31 3.40 -0.33; B -2.77 1.60 1.29"}}}, "notes_on_the_results": {"doubts": ["In r²SCAN, vacancies of all its elements, in the crystal's own proportions, cost only -0.20 eV each. So the real crystal is probably full of them, and the ideal one may describe it poorly."]}, "run_times": ["a perfect crystal, relaxed in r²SCAN in VASP, 4 runs (1 to 12 atoms): 56 to 417 s each on 32 vCPUs (AMD EPYC, Intel Xeon).", "a perfect crystal, relaxed in PBEsol in VASP, 3 runs (1 to 12 atoms): 43 to 209 s each on 32 vCPUs (AMD EPYC, Intel Xeon).", "a perfect crystal, relaxed in RPBE in VASP, 3 runs (1 to 12 atoms): 41 to 324 s each on 32 vCPUs (AMD EPYC).", "a perfect crystal, relaxed in r²SCAN+rVV10 in VASP, 3 runs (1 to 12 atoms): 102 to 400 s each on 32 vCPUs (AMD EPYC, Intel Xeon).", "a reference gas, relaxed in r²SCAN in VASP, with its vibrations (2 atoms): 197 s on 16 vCPUs (AMD EPYC).", "a reference gas, relaxed in PBEsol in VASP, with its vibrations (2 atoms): 195 s on 16 vCPUs (AMD EPYC).", "a reference gas, relaxed in RPBE in VASP, with its vibrations (2 atoms): 90 s on 16 vCPUs (AMD EPYC).", "a reference gas, relaxed in r²SCAN+rVV10 in VASP, with its vibrations (2 atoms): 550 s on 16 vCPUs (AMD EPYC).", "single points in r²SCAN and r²SCAN+rVV10 in VASP, with Bader charges by critic2, and r²SCAN's levels on the fine mesh, 9 runs (191 to 193 atoms): 3,785 to 14,459 s each on 32 vCPUs (AMD EPYC, Intel Xeon).", "a PBEsol single point in VASP, on the coarse mesh, 9 runs (191 to 193 atoms): 773 to 1,477 s each on 16 vCPUs (AMD EPYC, Intel Xeon).", "a RPBE single point in VASP, on the coarse mesh, 9 runs (191 to 193 atoms): 1,131 to 1,722 s each on 16 vCPUs (AMD EPYC, Intel Xeon).", "a search for forms and paths with the learned potential PET-OMat-S 1.0, which only proposes structures (193 atoms): 1,696 s on 8 vCPUs (AMD EPYC).", "a search for forms and paths with the learned potential PET-MAD-S 1.6, which only proposes structures (193 atoms): 5,455 s on 8 vCPUs (AMD EPYC).", "the choice of the next runs, with any further paths from the learned potential PET-OMat-S 1.0, 5 runs: 2 to 4 s each on 4 vCPUs (AMD EPYC).", "a r²SCAN single point in VASP, to screen a proposed structure, 17 runs (192 to 193 atoms): 751 to 1,842 s each on 16 vCPUs (AMD EPYC, Intel Xeon).", "a r²SCAN relaxation in VASP, with the guest's force constants, 9 runs (192 to 193 atoms): 2,714 to 5,597 s each on 32 vCPUs (AMD EPYC, Intel Xeon).", "a r²SCAN search for a saddle in VASP, with the guest's force constants and a descent to its ends, 3 runs (193 atoms): 2,824 to 6,575 s each on 32 vCPUs (AMD EPYC).", "PBEsol single points in VASP, with and without spin, 4 runs (192 to 193 atoms): 2,036 to 3,175 s each on 16 vCPUs (AMD EPYC, Intel Xeon).", "a search for single sites' forms with the learned potential PET-MAD-S 1.6, which only proposes structures, 2 runs (191 atoms): 535 to 598 s each on 4 vCPUs (Intel Xeon).", "a search for single sites' forms with the learned potential PET-OMat-S 1.0, which only proposes structures, 2 runs (191 atoms): 394 to 405 s each on 4 vCPUs (Intel Xeon).", "a r²SCAN relaxation in VASP, 2 runs (191 atoms): 2,281 to 2,402 s each on 32 vCPUs (AMD EPYC).", "a search for the guest's forms at a vacancy with the learned potential PET-OMat-S 1.0, which only proposes structures, 4 runs (192 atoms): 182 to 493 s each on 8 vCPUs (AMD EPYC, Intel Xeon).", "a search for the guest's forms at a vacancy with the learned potential PET-MAD-S 1.6, which only proposes structures, 2 runs (192 atoms): 326 to 334 s each on 8 vCPUs (AMD EPYC, Intel Xeon)."]}